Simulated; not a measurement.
{"material": "P6₃/mmc AlTi₄N₃(0001) on P-31m PbSb₂O₆(11-20)", "family": "metals on semiconductors and insulators", "design": {"substrate": "PbSb2O6", "film": "AlTi4N3", "fit": 1}, "method": "One abrupt interface between two stoichiometric slabs in vacuum, at 0 K, with the film strained to the substrate. Each crystal was relaxed beforehand in r²SCAN+rVV10 in VASP. The learned potential PET-MAD ranked its faces and endings, and with D3 chose the arrangement, and but for a ferromagnet set the film's thinning and inner displacements and each slab's far face, which DFT holds as they are. r²SCAN+rVV10 in our DFT code (PAW, 480 eV, dipole correction) relaxed up to 6 Å on each side of the interface, and the same atoms of each slab alone, for up to three pairs of endings. The values are those of the pair with the highest work of separation less what its two cuts cost in the potential. Band edges are those of the unstrained bulk crystals in HSE06, plus any spin–orbit shift from r²SCAN in VASP, lined up by the atoms' potentials in each slab's middle, and followed to the interface along any field there.", "check_against_measurements": {"summary": "The barriers were compared with published measurements on 249 pairs, whatever face was measured and with a pair's two barriers related by its measured gap, and were 0.45 eV off for electrons and 0.53 for holes (root mean square), with the largest misses on wide gaps. Their differences between two substrates under one metal beat predicting none, though for electrons only narrowly without the gaps of over 5 eV, but those between two metals on one substrate didn't: they were 0.44 eV off against 0.38, though 70% of those measured at 0.2 eV or more had the right sign. The works were compared with those of 62 pairs, mostly from liquid drops on ceramics or glass and then raised by 28% (the median by which the solid metals' calculated surface energies exceed their liquids' measured surface tensions), and were 0.76 J/m² too high on average, most of all on nitrides, SiC and diamond, and their differences were worse than predicting none (1.04 against 0.54 J/m²). The dipole is unchecked. Where two metals' barriers were calculated to differ by 0.65 eV or more, the measured difference was typically a third of that, so a ranking of metals is the calculation's, and may not hold in real contacts. The 25 electron barriers that were calculated at 0.6 eV or less, with 1.5 eV or more for holes, were 0.5 eV too low on average. About a fifth of the library was added after this comparison: most of its magnets, ordered alloys and semimetals, every crystal of over 24 atoms, and those with Pr, Nd or a noble gas. Eleven electron barriers with those metals, seven of them Cr's, were then 0.77 eV off, or 0.43 without Cr on BN, which was 2.2 eV too low. Three more were stopped unfinished.", "properties": {"electron barrier": {"bar": "missed, with an error in a change of substrate of 0.63 eV, against a bar of 0.40 and 1.31 for predicting no change", "least_change_taken_as_resolved": "0.65 eV"}, "hole barrier": {"bar": "missed, with an error in a change of substrate of 0.80 eV, against a bar of 0.40 and 1.71 for predicting no change", "least_change_taken_as_resolved": "0.8 eV"}}, "failed": {"a barrier's change between two metals on one substrate": "an error of 0.44 eV, against a bar of 0.40 and 0.38 for predicting no change", "work of separation": "an error in a change of 1.04 J/m², against a bar of 0.45 and 0.54 for predicting no change"}}, "warnings": ["Nothing tests whether the two crystals would react, or whether this interface could be grown. Other faces, endings or oxygen contents can give very different values."], "caution": "Some of these results are doubtful; see the notes after them.", "substrate": {"formula": "PbSb2O6", "space_group": "P-31m", "lattice_lengths_A": [5.313, 5.313, 5.35], "face": "(11-20)", "cells_in_the_ending": 1, "outer_planes_before_relaxing": "O₂, O at 0.4 Å, PbSb₂ at 1.0 Å, O at 1.6 Å", "hse06_gap_eV": 3.21, "spin_orbit_coupling_included": true, "bare_ionisation_energy_eV": 7.43, "bare_electron_affinity_eV": 4.22}, "film": {"formula": "AlTi4N3", "space_group": "P6_3/mmc", "lattice_lengths_A": [2.978, 2.978, 23.392], "face": "(0001)", "cells_in_the_ending": 1, "outer_planes_before_relaxing": "Ti, N at 1.2 Å, Ti at 2.4 Å", "bare_work_function_eV": 4.88}, "fit": "6 cells of AlTi₄N₃(0001) on 1 of PbSb₂O₆(11-20), with [1-100] along [0001], in 49.2 Å² and 111 atoms; the film is strained by +3.7% and +3.0% in the plane and −1.9% along its normal", "values": {"electron_barrier_eV": 0.26, "hole_barrier_eV": 2.96, "work_of_separation_J_per_m2": 4.79, "shortest_distance_across_A": 1.99, "interface_dipole_eV": 0.41}, "standard_errors": {"electron_barrier_eV": 0.2, "hole_barrier_eV": 0.2}, "definitions": {"electron_barrier_eV": "The substrate's conduction edge less the Fermi level.", "hole_barrier_eV": "The Fermi level less the substrate's valence edge.", "work_of_separation_J_per_m2": "The energy to part the interface into two relaxed slabs, with the film still strained.", "shortest_distance_across_A": "The shortest distance between an atom of the substrate and one of the film.", "interface_dipole_eV": "How far joining raises the film's levels against the substrate's, from where a common vacuum level puts them.", "standard_errors": "Rough allowances for tied endings, a field in a slab or charge in r²SCAN's bands. They aren't statistical, and leave out the method's own error."}, "search": ["the learned potential PET-MAD, with D3's dispersion, relaxed 32 placings of 2 pairs of endings, and has a work of separation of 5.21 J/m² for this one", "PbSb₂O₆ ends, before relaxing and in one cell of its face, in O₂, O at 0.4 Å, PbSb₂ at 1.0 Å, O at 1.6 Å", "AlTi₄N₃ ends, before relaxing and in one cell of its face, in Ti, N at 1.2 Å, Ti at 2.4 Å"], "other_endings": [], "bonding": "shortest distance across 1.99 Å (Ti–O, the film's atom first); contacts within 1.17 times their covalent radii and 0.7 Å of both atoms' shortest: Ti–O 18.3 per nm² at 1.99–2.09 Å, Ti–Sb 4.1 per nm² at 2.76–2.77 Å", "structure": {"cell_A": [[5.35, 0.0, 0.0], [0.0, 9.203, 0.0], [0.0, 0.0, 43.2]], "symbols": "O O O Pb Sb Sb O O O O O O Pb Sb Sb O O O O O O Pb Sb Sb O O O O O O Pb Sb Sb O O O O O O Pb Sb Sb O O O O O O Pb Sb Sb O O O O O O Pb Sb Sb O O O Al Ti N Ti N Ti N Ti Al Ti N Ti N Ti N Ti Al Ti N Ti N Ti N Ti Al Ti N Ti N Ti N Ti Al Ti N Ti N Ti N Ti Al Ti N Ti N Ti N Ti", "substrate_atoms": 63, "positions_from_the_learned_potential_A": [[1.79, 1.72, 7.09], [1.78, 7.48, 7.09], [1.3, 4.6, 7.64], [0.47, 9.2, 7.92], [2.43, 6.13, 8.2], [2.43, 3.07, 8.2], [3.71, 4.6, 8.41], [3.76, 7.29, 9.18], [3.76, 1.9, 9.18], [1.49, 6.32, 9.93], [1.49, 2.88, 9.93], [1.62, 9.2, 10.09], [5.28, 4.6, 10.79], [2.7, 1.55, 10.82], [2.7, 7.65, 10.82], [3.78, 9.2, 11.46], [3.8, 2.85, 11.86], [3.8, 6.35, 11.86], [1.57, 1.75, 12.48], [1.57, 7.46, 12.48], [1.57, 4.6, 12.84], [0.0, 9.2, 13.48], [2.68, 6.14, 13.48], [2.68, 3.07, 13.48], [3.78, 4.6, 14.13], [3.78, 7.46, 14.49], [3.78, 1.75, 14.49], [1.57, 6.35, 15.13], [1.57, 2.86, 15.13], [1.57, 9.2, 15.5], [0.0, 4.6, 16.14], [2.68, 1.53, 16.14], [2.68, 7.67, 16.14], [3.78, 9.2, 16.78], [3.78, 2.86, 17.15], [3.78, 6.35, 17.15], [1.57, 1.75, 17.79], [1.57, 7.46, 17.79], [1.57, 4.6, 18.16], [0.0, 9.2, 18.8], [2.68, 6.14, 18.8], [2.68, 3.07, 18.8], [3.78, 4.6, 19.44], [3.76, 7.45, 19.83], [3.75, 1.74, 19.83], [1.57, 6.31, 20.5], [1.58, 2.9, 20.5], [1.48, 0.0, 21.01], [5.35, 4.6, 21.45], [2.68, 1.58, 21.49], [2.68, 7.63, 21.49], [3.77, 9.2, 21.99], [3.89, 2.77, 22.55], [3.88, 6.42, 22.55], [1.67, 1.77, 23.21], [1.66, 7.44, 23.22], [1.87, 4.6, 23.63], [0.17, 0.01, 23.53], [2.85, 6.22, 24.32], [2.86, 2.99, 24.32], [0.29, 6.17, 25.83], [0.22, 9.2, 25.9], [0.29, 3.03, 25.82], [2.06, 3.06, 36.11], [1.15, 1.53, 33.92], [2.93, 1.53, 32.81], [2.04, 3.06, 31.63], [1.15, 1.53, 30.43], [2.92, 1.54, 29.19], [2.02, 3.08, 28.02], [1.09, 1.57, 26.9], [2.06, 6.12, 36.11], [1.15, 4.6, 33.92], [2.93, 4.6, 32.81], [2.04, 6.13, 31.63], [1.15, 4.6, 30.43], [2.91, 4.6, 29.17], [2.02, 6.12, 28.02], [1.05, 4.6, 26.81], [4.73, 4.59, 36.11], [3.82, 3.06, 33.92], [0.26, 3.06, 32.81], [4.71, 4.6, 31.63], [3.81, 3.07, 30.42], [0.26, 3.06, 29.23], [4.71, 4.6, 28.02], [3.86, 3.06, 26.85], [2.06, 9.19, 36.11], [1.15, 7.66, 33.92], [2.93, 7.66, 32.81], [2.04, 9.2, 31.63], [1.15, 7.66, 30.43], [2.92, 7.66, 29.19], [2.04, 9.2, 28.03], [1.08, 7.63, 26.9], [4.73, 7.66, 36.11], [3.82, 6.13, 33.92], [0.26, 6.13, 32.81], [4.71, 7.67, 31.63], [3.81, 6.12, 30.42], [0.26, 6.13, 29.23], [4.71, 7.66, 28.05], [3.86, 6.13, 26.85], [4.73, 1.52, 36.11], [3.82, 9.2, 33.92], [0.26, 9.2, 32.81], [4.71, 1.53, 31.63], [3.81, 9.2, 30.43], [0.27, 9.2, 29.24], [4.71, 1.54, 28.05], [3.9, 9.2, 26.95]], "relaxed_positions_A": [[1.79, 1.72, 7.09], [1.78, 7.48, 7.09], [1.3, 4.6, 7.64], [0.47, 9.2, 7.92], [2.43, 6.13, 8.2], [2.43, 3.07, 8.2], [3.71, 4.6, 8.41], [3.76, 7.29, 9.18], [3.76, 1.9, 9.18], [1.49, 6.32, 9.93], [1.49, 2.88, 9.93], [1.62, 9.2, 10.09], [5.28, 4.6, 10.79], [2.7, 1.55, 10.82], [2.7, 7.65, 10.82], [3.78, 9.2, 11.46], [3.8, 2.85, 11.86], [3.8, 6.35, 11.86], [1.57, 1.75, 12.48], [1.57, 7.46, 12.48], [1.57, 4.6, 12.84], [0.0, 9.2, 13.48], [2.68, 6.14, 13.48], [2.68, 3.07, 13.48], [3.78, 4.6, 14.13], [3.78, 7.46, 14.49], [3.78, 1.75, 14.49], [1.57, 6.35, 15.13], [1.57, 2.86, 15.13], [1.57, 9.2, 15.5], [0.0, 4.6, 16.14], [2.68, 1.53, 16.14], [2.68, 7.67, 16.14], [3.78, 9.2, 16.78], [3.78, 2.86, 17.15], [3.78, 6.35, 17.15], [1.57, 1.75, 17.79], [1.57, 7.46, 17.79], [1.57, 4.6, 18.16], [0.0, 9.2, 18.8], [2.68, 6.14, 18.8], [2.68, 3.07, 18.8], [3.78, 4.6, 19.44], [3.74, 7.48, 19.8], [3.74, 1.73, 19.8], [1.56, 6.32, 20.45], [1.56, 2.89, 20.46], [1.46, 0.0, 20.94], [5.4, 4.6, 21.6], [2.65, 1.57, 21.47], [2.64, 7.63, 21.46], [3.71, 9.2, 21.99], [3.86, 2.75, 22.53], [3.85, 6.45, 22.53], [1.58, 1.82, 23.14], [1.57, 7.38, 23.12], [1.77, 4.6, 23.51], [0.13, 0.0, 23.56], [2.78, 6.19, 24.29], [2.79, 3.02, 24.29], [0.38, 6.16, 25.78], [0.3, 9.2, 25.87], [0.37, 3.03, 25.78], [2.09, 3.06, 36.11], [1.18, 1.53, 33.91], [2.97, 1.53, 32.8], [2.07, 3.06, 31.63], [1.19, 1.54, 30.42], [2.98, 1.53, 29.18], [2.09, 3.08, 27.98], [1.12, 1.55, 26.88], [2.09, 6.13, 36.11], [1.18, 4.6, 33.91], [2.97, 4.6, 32.8], [2.07, 6.13, 31.63], [1.19, 4.6, 30.41], [2.96, 4.6, 29.15], [2.09, 6.12, 27.98], [1.09, 4.6, 26.8], [4.77, 4.59, 36.11], [3.86, 3.06, 33.91], [0.29, 3.06, 32.8], [4.75, 4.6, 31.63], [3.86, 3.07, 30.41], [0.31, 3.07, 29.17], [4.74, 4.6, 27.98], [3.9, 3.08, 26.82], [2.09, 9.19, 36.11], [1.18, 7.66, 33.91], [2.97, 7.66, 32.8], [2.07, 9.2, 31.63], [1.19, 7.65, 30.42], [2.98, 7.67, 29.18], [2.1, 9.2, 27.99], [1.12, 7.64, 26.89], [4.77, 7.66, 36.11], [3.86, 6.13, 33.91], [0.29, 6.13, 32.8], [4.75, 7.67, 31.63], [3.86, 6.12, 30.41], [0.31, 6.13, 29.17], [4.75, 7.65, 28.01], [3.91, 6.12, 26.82], [4.77, 1.52, 36.11], [3.86, 9.2, 33.91], [0.29, 9.2, 32.8], [4.75, 1.53, 31.63], [3.86, 9.2, 30.43], [0.34, 9.2, 29.21], [4.74, 1.55, 28.01], [3.95, 9.2, 26.98]], "largest_force_eV_per_A": 0.051}, "notes_on_the_results": {"known_limit": "The crystals have begun to react or mix, which the values include, where atoms have lost at least half of their shortest bonds to their own crystal and are bonded to the other: 3 O of PbSb₂O₆ (from Sb to Ti). Against measurements of liquid metals on crystals with a gap, this method's works of separation did worse than predicting no change. They are those of ideal, clean faces, and can be many times the measured ones, above all on diamond, SiC and nitrides.", "warnings": ["The Fermi level has reached r²SCAN's own conduction band, whose carriers hold it back, so the barriers are less sure. The edges are read just behind the relaxed atoms.", "The interface has rearranged, moving an atom of O in PbSb₂O₆ by 2.7 Å. The work includes that, and another search could end elsewhere."]}, "run_times": ["structure search with the learned potential PET-MAD and D3 (111 atoms): 275 s on 16 vCPUs (AMD EPYC).", "r²SCAN+rVV10 potentials and edges of a bulk crystal in our DFT code (9 atoms): 5 s on 16 vCPUs (AMD EPYC).", "HSE06 band edges of a bulk crystal in our DFT code (9 atoms): 10 s on 16 vCPUs (AMD EPYC).", "r²SCAN+rVV10 relaxation of a slab in our DFT code, 3 runs (48 to 111 atoms): 22 to 422 s each on 16 vCPUs (AMD EPYC).", "r²SCAN+rVV10 single point of a slab in our DFT code, 3 runs (48 to 111 atoms): 41 to 272 s each on 16 vCPUs (AMD EPYC, Intel Xeon)."]}